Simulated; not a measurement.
{"formula": "Cs2CoAt4", "space_group": "P2_1/m", "property": "magnetic ground state among collinear orders", "method": {"name": "r²SCAN+rVV10", "program": "dft", "known_error": "On insulators without a U in our tests, it told rightly whether a magnet has a net moment or is an antiferromagnet in 124 of 135, missed measured ordered moments by 0.4 μB on average, and gave an order to 9 of 22 that really have none."}, "notes": ["The moments are spins alone, and a site's is that within a sphere whose radius is about 0.4 of its atom's shortest bond.", "A label such as At1 counts that element's sites, in the structure's order.", "The values with spin–orbit coupling rest on a further run, with no atom moved and the spins started along c. All the others leave it out.", "Nearly all the compounds of At from which the hull is built are copies of like elements' compounds, so a missing competing phase is likelier than usual.", "Spin–orbit coupling, left out unless a result names it, is strong in At. In our r²SCAN tests it raised four astatides' formation energies by 0.2 eV per At atom, lowered KAtF₄'s by as much, and narrowed the astatides' gaps by up to 0.9 eV.", "Without a U, the gap in r²SCAN+rVV10 of a compound with moments on an open d shell can be several times too narrow.", "With spin–orbit coupling a gap in r²SCAN+rVV10 is usually too narrow, so it needn't be nearer the real one than the gap without."], "caution": "Some of these results are doubtful; see the notes after them.", "values": {"magnetic_order": "antiferromagnetic", "kind_of_order_is_decided_in_this_method": true, "net_moment_μB_per_formula_unit": 0.0, "site_moments_μB": {"Co": [2.43, -2.43], "At1": [0.04, -0.04], "At2": [0.04, -0.04], "At3": [0.05, -0.05]}, "with_spin_orbit": {"sizes_of_spin_moments_μB": {"Co": 2.38}}, "without_it_on_the_same_k_points": {"sizes_of_spin_moments_μB": {"Co": 2.43}}, "list_of_orders": [{"order": "the ground state's order (spins opposed in half of the Co–Co pairs at 7.09 Å and half at 7.61 Å)", "energy_meV_per_magnetic_atom": -9.4}, {"order": "spins opposed in half of the Co–Co pairs at 7.09 Å and all at 7.61 Å", "energy_meV_per_magnetic_atom": -4.5}, {"order": "spins opposed in all of the Co–Co pairs at 7.09 Å and all at 7.61 Å", "energy_meV_per_magnetic_atom": -3.6}, {"order": "spins opposed in none of the Co–Co pairs at 7.09 Å and all at 7.61 Å", "energy_meV_per_magnetic_atom": -2.9}, {"order": "parallel spins", "energy_meV_per_magnetic_atom": 0}]}, "structure": {"cell": {"a": 7.774, "b": 8.235, "c": 11.133, "beta": 110.9}, "sites": [["Cs", "2e", 0.167, 0.25, 0.4675], ["Cs", "2e", 0.7256, 0.25, 0.899], ["Co", "2e", 0.6036, 0.25, 0.2759], ["At", "2e", 0.2408, 0.25, 0.145], ["At", "2e", 0.6949, 0.25, 0.5346], ["At", "4f", 0.2443, 0.0081, 0.7904]], "relaxed_in": "r²SCAN+rVV10", "starting_structure": "a guess, made by putting other elements into another crystal's structure, with its cell estimated from like compounds, by learned potentials and a fit to DFT's volumes"}, "ground_state": {"method": "r²SCAN+rVV10", "program": "dft", "energy_above_hull_meV_per_atom": 0}, "notes_on_the_results": {"notes": ["By their coarse meshes of k-points, the list's energies can be several meV off.", "Spins are opposed in half of the Co–Co pairs at 7.09 Å and in half at 7.61 Å. The spins form (111) layers 1.1 to 3.2 Å apart, two up and two down. With its spins parallel, the net moment is 3.00 μB per formula unit, which counts the spin outside the spheres too.", "This is the lowest state found from ten collinear starts. The list's distances and energies, per Co, are from rougher runs with fewer k-points, on the structure relaxed from parallel spins. With the two compared states relaxed and with the full k-points, this state lies 9.6 meV per Co below parallel spins. The list leaves out further states, from −2.4 up.", "The ground state's band edges weren't searched for again with spin–orbit coupling, so its gap with that may be too wide."]}}